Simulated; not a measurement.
{"film": "amorphous In–Ga–Sn oxide (In:Ga:Sn = 4:1:1)", "defect": "an oxygen vacancy", "series": "Oxygen vacancies in amorphous In–Ga–Sn oxide (In:Ga:Sn = 4:1:1), from site to site", "method": "Plane-wave PAW DFT in our DFT code, at the one k-point (¼, ¼, ¼) and at the film's own fixed lattice. r²SCAN found the structures, with the middle of a smooth cutoff at 330 eV in the searches and then at 540 eV. HSE06, DD-PBE0 and HISS are single points at those structures, at 510 eV. DD-PBE0 has 1/ε∞ = 0.254 of exact exchange, by the film's calculated ε∞, and HISS is a double range-separated hybrid. An even number of electrons was relaxed without spin, and then tested for a lower magnetic state in r²SCAN, but in the hybrids only at saddles with a narrow gap. \"HSE06, relaxed\" is no single point, but has each structure converged again in HSE06. At each charge DFT relaxed starting structures about the site, and for a full shell that stayed there a learned potential proposed more. The lowest form at the site was taken, which needn't be the lowest in the cell. Where hops were searched, it then settled, step by step, into any lower minimum that it reaches with its electrons kept, either over less than 0.2 eV or, if that minimum is no hop away, by a way no higher than its lowest hop. Values are for the settled form unless they say otherwise. A vacancy lies at that O site of the perfect film which is left over when all O are matched to those by the least movement, so it can move while trapped electrons stay on some of the same metals. An ionised one often settles at another site, and its main level then includes that move. Annealing, which wasn't done, would let an ionised one find lower sites and the glass close up further about it, and so raise its levels. Where no other start held two electrons, some moved metals or an O by 1 to 3 Å to make room for them, and how fast such a form arises is unknown. A hop moves an O or H by over 1.5 Å to another site, or changes what an H is bonded to. It keeps any trapped electrons at every minimum and saddle on its way, and in r²SCAN has a barrier back of at least 0.15 eV. Its barrier is r²SCAN's highest saddle over the start, with no zero-point energy or correction for images. Where it has several, those within 0.1 eV of that one were tested too, and some lower ones, as where its prefactor is large. Its rate adds the waiting time over any of them that lengthens the wait by a quarter or more in some method. An untested one may still be the slowest. A rate is along that one way, and counts no time in any minimum but the start. A hop's end may fall further. A single hop may be undone, so these aren't the activation energies of diffusion. Climbing-image nudged elastic bands (NEBs) ran towards the likeliest neighbouring minima. A saddle was sought at each hump, and any that converged was relaxed down both sides, until saddles, or NEBs with no hump, joined the two ends, or a few rounds had run. The lowest hops found are given, with each sort of end in turn. Rates are from harmonic transition-state theory with quantum modes and no thermal expansion, times Skodje and Truhlar's tunnelling factor for a parabolic barrier. A prefactor is one saddle's rate divided by exp(−barrier/kT), so it includes the zero-point energy, which the barrier leaves out. Every method's rate has r²SCAN's prefactor, in which any other mode within 15 cm⁻¹ of zero counts as 15. The modes are the whole cell's, at the lower cutoff. Structures and charges are r²SCAN's. A metal counts as bonded to O and to H within 2.65 and 2.45 Å for In, 2.35 and 2.2 Å for Ga and 2.6 and 2.35 Å for Sn. A bond to O is broken or made if it passes that by 0.15 Å on both sides. Coordinates are in Å from the O, the vacant site, the H or the middle of two H.", "film's_making": "The film is modelled by 6 cubic and periodic cells of 155 atoms, with no surface and no hydrogen of their own. They're fully oxidised (In at +3, Ga at +3, Sn at +4), so no cation dopes them, and they have no carriers. A learned potential cooled each from a melt, at 30 K/ps from 1,900 to 700 K, at no pressure. Its cations began mixed at random, and cells so small can't show whether they would separate. r²SCAN relaxed the cells to zero pressure, though a cube keeps a shear stress, mostly of 1 to 2 GPa, and aged them: it put a vacancy (neutral, and +2) or a proton at each O, or a hydride beside each metal atom, relaxed, undid that and relaxed again, and kept forms that were over 0.04 eV lower with no O–O or metal–metal bond. A wider search can still find lower ones. A sputtered or ALD film isn't made so, and its structure may differ.", "known_errors": "A random sample of defects was repeated, across some tens of amorphous oxides of In or Sn with various other cations. At the same structures, 55 r²SCAN barriers differed in VASP by 0.04 eV (root mean square; 5% of their mean). Against the RPA at the same structures, 227 barriers differed by 14% of their mean in r²SCAN, 8% in HSE06, 7% in DD-PBE0 and 18% in HISS (root mean squares). On average r²SCAN's were 7% lower, and HISS's 7% higher. The following tests are of the same methods in amorphous In–Ga–Zn oxides, and not in this film. At 34 sites r²SCAN's search was repeated with twice the effort and another seed. Of their 50 lowest barriers, 37 stayed within 0.05 eV. The rest moved by a median of 24%, and three several-fold, mostly as the defect began in another form. At the full cutoff and with opposite finite differences, 12 hops' r²SCAN prefactors moved by 0.08 of a decade (root mean square; 20%), but the harmonic approximation itself wasn't tested. Converged again in cells eight times as large, in r²SCAN at the lower cutoff, 61 barriers moved by 0.10 eV (root mean square; 12% of their mean), and most where the defect rearranges the film widely. Nine more had saddles whose filled level lay over r²SCAN's conduction edge or within 0.3 eV of it, and at least four of those ionised. Even with their electrons kept at the defect, the nine fell by 25% on average (17% in HSE06 at those structures), and two by over 75%. ", "lab_check": "Nothing that this method gives for defects in this film has been checked against measurements. Against six measured amorphous oxides with Sn or Mg, HSE06's gaps were on average 31% too narrow, and HISS's and DD-PBE0's 12 and 15% off (root mean squares). What follows is of the same method in oxides of In, Ga and Zn alone. We found no measured barrier or rate that is known to be this defect's, so these values are unchecked. Models of films' anneals and transistors' drift that were built on like calculations have missed their tests against measurements.", "cell": {"atoms": "In40 Ga10 Sn10 O95", "side_Å": 12.5, "film's_density_g/cm³": 6.61}, "site": "cell 3, site 104 (In3Sn), an O that was chosen at random, apart from its cell's others", "charges": [{"charge": "+2", "start": {"vacant_O_site_in_the_perfect_film,_which_isn't_the_chosen_one": {"its_metals_(and_how_many_O_each_has)": "Sn at 2.09 Å (7 O), In at 2.17 Å (5 O), In at 2.20 Å (6 O), In at 2.60 Å (6 O)", "Bader_charge_e": -1.3, "electron's_potential_energy_over_the_mean_at_O_eV": -0.13}}, "search": "21 relaxations at neighbouring places, 37 NEBs and 38 saddles", "hops": [{"hop": "the vacancy moves", "saddles_on_the_way": 1, "film's_change": {"furthest_move": "O by 2.35 Å", "move_over_0.5_Å": "3 O", "bonds_broken": "4 In–O", "bonds_made": "4 In–O"}, "saddle": {"its_unstable_mode_moves_most": "O", "moving_O's_metals": "In at 2.03 Å (5 O), In at 2.09 Å (6 O), In at 2.43 Å (6 O)", "atoms_within_3.5_Å_of_the_moving_O_xyz": "O 0.00 0.00 0.00; In -1.45 0.86 -1.13; In 0.01 -2.07 0.28; In -0.78 1.27 1.92; O 1.44 1.26 1.79; In 2.17 1.64 -0.29; O -1.22 2.56 0.22; O 1.47 -2.18 -1.53; O 1.06 -1.72 2.27; O -2.69 0.67 1.26; O 2.81 0.04 -1.53; Ga 2.22 -0.31 2.31; O -1.40 -2.85 -1.14; O -1.52 -2.40 1.83; O 1.02 2.83 -1.57; O -2.34 -0.68 -2.38; In 1.48 -0.75 -3.07", "imaginary_wavenumber_cm⁻¹": 42}, "end": {"metals_about_the_emptied_site": "In4"}, "end_over_the_start_eV": {"r²SCAN": 0.23, "HSE06": 0.31, "DD-PBE0": 0.32, "HISS": 0.45, "HSE06, relaxed": 0.29}, "barrier_eV": {"r²SCAN": 0.4, "HSE06": 0.41, "DD-PBE0": 0.41, "HISS": 0.48, "HSE06, relaxed": 0.4}, "barrier's_range_across_methods": {"eV": 0.07, "percent_of_their_mean": 18}, "zero-point_change_eV": -0.02, "rates": {"100 °C": {"prefactor_THz": 18.0, "log10_of_the_rate_per_second": {"r²SCAN": 7.8, "HSE06": 7.7, "DD-PBE0": 7.7, "HISS": 6.8, "HSE06, relaxed": 7.8}, "range_in_decades": 1.0}, "250 °C": {"prefactor_THz": 18.0, "log10_of_the_rate_per_second": {"r²SCAN": 9.4, "HSE06": 9.3, "DD-PBE0": 9.3, "HISS": 8.7, "HSE06, relaxed": 9.4}, "range_in_decades": 0.7}, "400 °C": {"prefactor_THz": 17.0, "log10_of_the_rate_per_second": {"r²SCAN": 10.2, "HSE06": 10.2, "DD-PBE0": 10.1, "HISS": 9.7, "HSE06, relaxed": 10.2}, "range_in_decades": 0.6}}, "notes": ["In HISS there is little or no barrier back, so the end wouldn't last."]}, {"hop": "the vacancy moves", "saddles_on_the_way": 1, "film's_change": {"furthest_move": "O by 2.77 Å", "move_over_0.5_Å": "6 O and 6 In", "bonds_broken": "9 In–O and 1 Ga–O", "bonds_made": "9 In–O"}, "saddle": {"its_unstable_mode_moves_most": "O", "moving_O's_metals": "In at 2.07 Å (6 O), In at 2.09 Å (6 O), In at 2.35 Å (6 O)", "atoms_within_3.5_Å_of_the_moving_O_xyz": "O 0.00 0.00 0.00; In -0.04 0.88 -1.88; In -1.52 -0.73 1.22; In -0.13 1.99 1.25; O -0.15 0.37 2.57; In 0.74 -2.51 -0.48; O -0.24 -1.44 -2.36; O 0.41 2.67 -0.72; O -0.34 -2.54 1.43; O -2.15 0.73 -2.14; O 2.23 -1.42 1.74; O -3.00 -1.11 -0.28; O 2.07 2.15 1.32; O 2.22 0.90 -2.26; In 2.24 0.49 2.56", "imaginary_wavenumber_cm⁻¹": 66}, "end": {"metals_about_the_emptied_site": "In2Ga"}, "end_over_the_start_eV": {"r²SCAN": -0.84, "HSE06": -0.82, "DD-PBE0": -0.82, "HISS": -0.86, "HSE06, relaxed": -0.81}, "barrier_eV": {"r²SCAN": 0.47, "HSE06": 0.55, "DD-PBE0": 0.55, "HISS": 0.68, "HSE06, relaxed": 0.56}, "barrier's_range_across_methods": {"eV": 0.21, "percent_of_their_mean": 37}, "zero-point_change_eV": -0.03, "rates": {"100 °C": {"prefactor_THz": 71.0, "log10_of_the_rate_per_second": {"r²SCAN": 7.5, "HSE06": 6.4, "DD-PBE0": 6.4, "HISS": 4.6, "HSE06, relaxed": 6.3}, "range_in_decades": 2.8}, "250 °C": {"prefactor_THz": 66.0, "log10_of_the_rate_per_second": {"r²SCAN": 9.3, "HSE06": 8.5, "DD-PBE0": 8.5, "HISS": 7.2, "HSE06, relaxed": 8.4}, "range_in_decades": 2.0}, "400 °C": {"prefactor_THz": 63.0, "log10_of_the_rate_per_second": {"r²SCAN": 10.3, "HSE06": 9.7, "DD-PBE0": 9.7, "HISS": 8.7, "HSE06, relaxed": 9.6}, "range_in_decades": 1.6}}}, {"hop": "the vacancy moves", "saddles_on_the_way": 1, "film's_change": {"furthest_move": "O by 2.02 Å", "move_over_0.5_Å": "4 O and 1 In", "bonds_broken": "1 Sn–O", "bonds_made": "4 In–O"}, "saddle": {"its_unstable_mode_moves_most": "O", "moving_O's_metals": "Sn at 2.09 Å (6 O), In at 2.16 Å (5 O), In at 2.35 Å (5 O)", "atoms_within_3.5_Å_of_the_moving_O_xyz": "O 0.00 0.00 0.00; Sn 0.07 -0.28 2.07; In -0.66 -1.48 -1.43; In 1.31 1.64 -1.07; O -0.76 1.68 1.82; Sn -1.91 1.84 0.12; O -0.52 2.48 -1.21; O 1.35 -1.85 -1.84; O -0.92 -2.01 1.98; O 1.73 -1.65 1.86; O -0.50 -0.06 -3.11; In 2.46 -2.17 -0.11; O -1.21 -3.17 -0.36; O 2.10 2.71 0.49", "imaginary_wavenumber_cm⁻¹": 69}, "end": {"metals_about_the_emptied_site": "InGaSn2"}, "end_over_the_start_eV": {"r²SCAN": 0.35, "HSE06": 0.43, "DD-PBE0": 0.44, "HISS": 0.53, "HSE06, relaxed": 0.42}, "barrier_eV": {"r²SCAN": 0.53, "HSE06": 0.59, "DD-PBE0": 0.59, "HISS": 0.69, "HSE06, relaxed": 0.57}, "barrier's_range_across_methods": {"eV": 0.16, "percent_of_their_mean": 27}, "zero-point_change_eV": -0.03, "rates": {"100 °C": {"prefactor_THz": 18.0, "log10_of_the_rate_per_second": {"r²SCAN": 6.1, "HSE06": 5.3, "DD-PBE0": 5.3, "HISS": 4.0, "HSE06, relaxed": 5.5}, "range_in_decades": 2.1}, "250 °C": {"prefactor_THz": 17.0, "log10_of_the_rate_per_second": {"r²SCAN": 8.1, "HSE06": 7.6, "DD-PBE0": 7.6, "HISS": 6.6, "HSE06, relaxed": 7.7}, "range_in_decades": 1.5}, "400 °C": {"prefactor_THz": 16.0, "log10_of_the_rate_per_second": {"r²SCAN": 9.3, "HSE06": 8.8, "DD-PBE0": 8.8, "HISS": 8.1, "HSE06, relaxed": 8.9}, "range_in_decades": 1.2}}}]}, {"charge": "0", "start": {"vacant_O_site_in_the_perfect_film": {"its_metals_(and_how_many_O_each_has)": "In at 2.16 Å (6 O), In at 2.17 Å (6 O), Sn at 2.20 Å (6 O), In at 2.49 Å (5 O)", "Bader_charge_e": -1.29, "electron's_potential_energy_over_the_mean_at_O_eV": -0.03}, "trapped_electrons": {"of_the_highest_filled_level": "In with 4 O has 21% (and gains 0.65 e), In with 5 O has 14% (and gains 0.40 e)", "closest_of_those_metals": "In–In at 2.98 Å, against 3.36 in the perfect film"}}, "search": "13 relaxations at neighbouring places, 8 NEBs and 10 saddles", "ionising": "It can give electrons to the conduction band. In r²SCAN the lowest such way found has its top 0.06 eV over the start. That is only an upper bound, and has no rate, since the band lies well over its true edge at this k-point.", "hops": "None with a converged saddle and its electrons trapped all the way was found within about 3.5 eV, which doesn't show that there is none.", "notes": ["The search went on past any minimum in which its electrons stayed on the same two metals, or in the same lone pair of a Sn, Sb or Ge, and counted that as its own site."]}], "note_on_the_runs": "A run of rough relaxations has up to four, with the time of all and the steps of the longest.", "run_times": ["rough r²SCAN relaxations of a search, in our DFT code, 11 runs (154 atoms): 65 to 1,639 s each on 4 vCPUs (AMD EPYC, Intel Xeon).", "rough r²SCAN bands, with their saddles and descents, in our DFT code, 45 runs (154 atoms): 265 to 2,720 s each on 4 vCPUs (AMD EPYC, Intel Xeon).", "r²SCAN saddle search and single point, in our DFT code, 4 runs (154 atoms): 266 to 1,428 s each on 8 vCPUs (AMD EPYC, Intel Xeon).", "single points in HSE06, DD-PBE0, HISS, with the search for lower states, in our DFT code, 6 runs (154 atoms): 38 to 55 s each on one H100.", "HSE06 saddle search and single point, in our DFT code, 3 runs (154 atoms): 30 to 38 s each on one H100.", "r²SCAN relaxation and single point, in our DFT code, 3 runs (154 atoms): 324 to 433 s each on 8 vCPUs (Intel Xeon).", "HSE06 relaxation and single point, in our DFT code, 3 runs (154 atoms): 22 to 24 s each on one H100.", "the whole cell's rough r²SCAN force constants, by finite differences, in our DFT code, 4 runs (154 atoms): 163 to 182 s each on one H100."]}